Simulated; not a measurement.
{"property": "local vibrational modes of a defect", "host": "wurtzite GaN", "formula": "GaN", "defect": "Al on a site of Ga paired with an interstitial Be", "symbol": "Al_Ga–Be_i", "charge": "+2", "space_group_of_the_host": "P6_3mc", "series": ["Local modes of an interstitial Be paired with another defect, in wurtzite GaN", "Local modes of Al_Ga–Be_i in wurtzite GaN, by charge", "Local modes of Al_Ga–Be_i(+2) across hosts"], "method": "Every value is calculated by DFT, and not measured, in the plane-wave PAW program VASP 6.6.1, and is in the meta-GGA r²SCAN unless it's under another method's name. The cell has 72 sites, on the lattice of r²SCAN in our DFT code, with one mean-value k-point, a cutoff of 500 eV and the PAW files Al, Be, Ga_d_GW and N_GW_new. Its charge has a uniform background, and its forces no correction for that. Each run began with a rough one in PBEsol, from neutral atoms, whose mismatch in charge can set off a BRMIX warning there. The form and spin that it starts from were the lowest at this charge in HSE06, in a search of many sites, shapes and spins in our DFT code, on an earlier build, in which this charge is stable for some Fermi levels. That leaves out states whose carrier spreads into the host's bands. Such a search misses a lower form in about 4% of cases. r²SCAN relaxed that start, and moved each light atom (Be#1 and Al#2) by ±0.02 Å along three axes. The other force constants began as the perfect supercell's in r²SCAN, with guessed springs for new bonds. Those that a local mode needs were then calculated, by further moves along it, until at least 95% of it lay along calculated moves. That analysis is by our own code. To compare methods, the screened hybrid HSE06 and the GGAs PBEsol and RPBE were each set to relax the defect in that cell, and to move it there along the highest of those modes, up to three (only the highest of a degenerate set), allowing for a small change in their shape. All keep that one lattice. Each method's own would change its values. There is no dispersion term, spin–orbit coupling, temperature or zero-point expansion of the lattice.", "lab_check": "For modes of heavier atoms, r²SCAN passed a check against 45 measured lines in semiconductors, with none in an oxide. It found no mode for one. Its harmonic values of the rest were 2.0% off on average and 9% at worst, and its changes between defects in one host were 8% off, with the right sign in 269 of the 270 that were over 3%. HSE06 was about 2% off, and PBEsol and RPBE 3 to 4% too low. Over both H and heavier atoms, 45 isotope shifts were 4.6% off. Most of the measured lines were read in abstracts, reviews and tables, and no mode in a gap of the host's bands was among them.", "known_error": "In 95 defects in oxides, nitrides and other crystals with wide gaps, a cell of about twice this size changed local modes by 0.5% on average and 2.6% at most, but for one that relaxed otherwise. A 2×2×2 k-mesh changed those of about 120 defects by 0.2% on average and 3% at most. Harder PAW files at 950 eV changed 115 defects' modes by 0.5% on average and 7% at most. Moving every atom changed three defects' by at most 0.2%. A mode near a band's edge can count as local in one cell and not in another, and one can be missed if it's weakly localised, above all in a gap, or if it lies mostly on a displaced neighbour. Under 1,000 cm⁻¹ HSE06's values, which come from its forces, are now and then rough. ", "definitions": "A local mode here lies outside the perfect crystal's phonon bands (over 1% above their top, or in a gap and 2.5% clear of them), and has at least 30% of its kinetic energy on the light atoms and their neighbours. The defect's other atoms may have modes of their own, which are given apart, and only where they were calculated and lie over 2% above the bands. The point group is that of the atoms within about 3 Å of the defect, to 0.05 Å. Modes that it makes degenerate are given as one, at their mean, since the cell's shape and its k-points can split them, and can lower the point group too. Wavenumbers are harmonic unless they're called anharmonic, and are for each element's commonest isotope. Whether a mode shows in infrared absorption or Raman scattering isn't calculated. A light atom's force constants and own wavenumbers are with every other atom held, along its three principal axes, and aren't lines of a spectrum. Its quartiles are those of the wavenumbers among which its kinetic energy along that axis is shared once all atoms move. Inside the host's bands these are rough, since they rest mostly on the perfect crystal's force constants, and are no sharp lines. A small v is a vacancy.", "notes": ["It may have further local modes, whose calculation didn't settle."], "structure_in_r²SCAN": {"shape": "One Be lies between the sites, with 3 N at 1.67 to 1.68 Å, 1 Al at 2.24 Å and 5 Ga at 2.26 to 2.60 Å. One Al lies on a 4-fold site of Ga, with 4 N at 1.83 to 1.96 Å and 1 Be at 2.24 Å. Those two atoms are 2.24 Å apart.", "point_group": "Cs", "atoms_Å": {"Be#1": "0.000 0.000 0.000", "Al#2": "1.742 -1.012 0.986", "N#3": "-1.432 0.824 0.234", "N#4": "1.459 0.778 0.253", "N#5": "0.055 -1.658 0.253", "N#6": "3.203 -1.850 0.260", "N#7": "1.626 -0.945 2.834", "Ga#8": "0.016 2.015 1.016", "Ga#9": "-1.734 -1.028 1.017", "Ga#10": "-1.597 0.920 -1.794", "Ga#11": "1.638 0.914 -1.788", "Ga#12": "0.025 -1.880 -1.788", "Ga#13": "3.211 -1.860 -1.705", "Ga#14": "3.209 -3.696 0.903", "Ga#15": "1.614 0.896 3.498", "N#16": "0.016 1.843 2.901"}, "largest_force_left_eV/Å": 0.004}, "electrons_in_r²SCAN": {"net_spin_μB": 0, "least_gap_within_one_spin_at_the_k_point_eV": 3.54, "energies_of_other_net_spins_above_it_unrelaxed_eV": {"2 μB": 3.5}}, "top_of_the_host's_phonon_bands_in_r²SCAN": "742 cm⁻¹, from the force constants of a perfect cell of 156 sites. Those lack the long-range field of the longest longitudinal optical waves, which may lie higher, or in a gap. Without that field a gap among the optical bands can also close, and a mode in it then isn't listed.", "local_modes": [{"r²SCAN_wavenumber_cm⁻¹": 858, "degeneracy": 1, "lies": "16% above the host's phonon bands", "shares_of_its_kinetic_energy": {"Be#1": 0.63, "N#3": 0.14, "Al#2": 0.06, "N#6": 0.04, "N#4": 0.03}, "moves_for_a_longest_of_1": {"Be#1": "0.90 -0.44 0.05", "Al#2": "-0.14 0.09 -0.07", "N#3": "-0.33 0.18 0.03", "N#4": "-0.16 -0.02 -0.03", "N#5": "-0.06 0.10 -0.02", "N#6": "0.17 -0.09 -0.05", "N#7": "0.02 -0.01 0.11"}, "changes_of_bonds_with_those_moves": {"Be#1–N#3": 1.35, "Be#1–N#4": -0.74, "Be#1–N#5": -0.57, "Be#1–Al#2": -1.1, "Be#1–Ga#8": 0.37, "Be#1–Ga#9": 0.48, "Be#1–Ga#10": 0.77, "Be#1–Ga#11": -0.39, "Be#1–Ga#12": -0.3, "Al#2–N#6": 0.33, "Al#2–N#7": 0.16, "Al#2–N#4": -0.12}, "direction_of_Be#1's_move": "87° from the c axis", "isotopes_in_r²SCAN": [{"change": "¹⁵N in place of ¹⁴N at N#3", "wavenumber_cm⁻¹": 854, "shift_cm⁻¹": -3.7}], "by_method_cm⁻¹": {"r²SCAN": 858, "HSE06": 868, "PBEsol": 841, "RPBE": 854}, "methods'_range_as_%_of_their_mean": 3.1}, {"r²SCAN_wavenumber_cm⁻¹": 826, "degeneracy": 1, "lies": "11% above the host's phonon bands", "shares_of_its_kinetic_energy": {"Be#1": 0.6, "N#4": 0.1, "N#5": 0.1, "Al#2": 0.02}, "moves_for_a_longest_of_1": {"Be#1": "0.44 0.90 0.00", "Al#2": "0.07 0.09 0.01", "N#3": "-0.01 -0.09 0.00", "N#4": "-0.26 -0.21 -0.03", "N#5": "-0.04 -0.33 0.03", "N#6": "-0.07 -0.07 0.01", "N#7": "-0.04 -0.07 -0.01", "N#16": "-0.03 -0.01 0.06"}, "changes_of_bonds_with_those_moves": {"Be#1–N#4": -1.13, "Be#1–N#5": 1.2, "Be#1–Ga#8": -0.84, "Be#1–Ga#9": 0.79, "Be#1–Ga#11": -0.61, "Be#1–Ga#12": 0.66, "Al#2–N#5": 0.23, "Al#2–N#4": -0.21}, "direction_of_Be#1's_move": "90° from the c axis", "by_method_cm⁻¹": {"r²SCAN": 826, "HSE06": 842, "PBEsol": 809, "RPBE": 819}, "methods'_range_as_%_of_their_mean": 4.0}, {"r²SCAN_wavenumber_cm⁻¹": 788, "degeneracy": 1, "lies": "6% above the host's phonon bands", "shares_of_its_kinetic_energy": {"N#6": 0.43, "Al#2": 0.25, "N#7": 0.11, "Be#1": 0.02}, "moves_for_a_longest_of_1": {"Be#1": "-0.21 0.13 0.13", "Al#2": "-0.36 0.21 0.37", "N#3": "0.07 -0.05 -0.02", "N#4": "0.11 0.00 -0.04", "N#5": "0.06 -0.09 -0.04", "N#6": "0.77 -0.44 -0.45", "N#7": "0.07 -0.05 -0.51", "N#16": "-0.04 0.05 0.02"}, "changes_of_bonds_with_those_moves": {"Be#1–N#3": -0.35, "Be#1–N#4": 0.19, "Be#1–N#5": 0.2, "Be#1–Ga#8": -0.19, "Be#1–Ga#9": -0.18, "Be#1–Ga#11": 0.18, "Be#1–Ga#12": 0.18, "Al#2–N#6": 1.52, "Al#2–N#7": -0.9, "Al#2–N#5": -0.11, "Al#2–N#4": -0.11}, "direction_of_Al#2's_move": "48° from the c axis", "isotopes_in_r²SCAN": [{"change": "¹⁵N in place of ¹⁴N at N#6", "wavenumber_cm⁻¹": 778, "shift_cm⁻¹": -10.1}], "by_method_cm⁻¹": {"r²SCAN": 788, "HSE06": 785, "PBEsol": 763, "RPBE": 780}, "methods'_range_as_%_of_their_mean": 3.2}, {"r²SCAN_wavenumber_cm⁻¹": 752, "degeneracy": 1, "lies": "1% above the host's phonon bands, but so near them that the longest longitudinal optical waves, which the cell lacks, may reach it", "motion": "It's mostly a motion of other atoms, with under a tenth of its kinetic energy on Be#1 and Al#2.", "shares_of_its_kinetic_energy": {"N#7": 0.35, "N#6": 0.08, "Al#2": 0.08, "N#16": 0.07, "N#5": 0.02, "Be#1": 0.02, "N#4": 0.02}, "moves_for_a_longest_of_1": {"Be#1": "-0.24 0.16 0.09", "Al#2": "-0.14 0.08 -0.30", "N#4": "0.22 0.11 0.02", "N#5": "0.01 -0.25 0.02", "N#6": "0.40 -0.21 -0.17", "N#7": "-0.09 0.05 0.99", "Ga#8": "-0.01 -0.03 -0.05", "Ga#9": "0.03 0.03 -0.05", "N#16": "0.04 -0.12 0.44"}, "changes_of_bonds_with_those_moves": {"Be#1–N#3": -0.31, "Be#1–N#4": 0.36, "Be#1–N#5": 0.41, "Be#1–Ga#8": -0.24, "Be#1–Ga#9": -0.21, "Be#1–Ga#10": -0.17, "Be#1–Ga#11": 0.14, "Be#1–Ga#12": 0.17, "Al#2–N#6": 0.51, "Al#2–N#7": 1.28, "Al#2–N#5": -0.14, "Al#2–N#4": -0.15}, "isotopes_in_r²SCAN": [{"change": "¹⁵N in place of ¹⁴N at N#7", "no_value": "It then mixes with other modes, or no longer counts as local."}]}, {"r²SCAN_wavenumber_cm⁻¹": 520, "degeneracy": 1, "lies": "in the gap between the host's phonon bands, from 342 to 538 cm⁻¹", "shares_of_its_kinetic_energy": {"N#3": 0.18, "Al#2": 0.18, "N#5": 0.15, "N#4": 0.14, "Be#1": 0.07, "N#6": 0.03, "N#7": 0.02}, "moves_for_a_longest_of_1": {"Be#1": "-0.38 0.22 -0.63", "Al#2": "0.45 -0.28 0.49", "N#3": "-0.83 0.47 -0.32", "N#4": "-0.26 -0.40 -0.74", "N#5": "0.33 0.43 -0.76", "N#6": "0.33 -0.25 0.07", "N#7": "0.06 -0.04 0.33", "Ga#8": "0.00 0.04 0.08", "Ga#9": "-0.04 -0.02 0.08", "Ga#10": "0.06 -0.04 0.06", "Ga#11": "-0.03 0.02 0.05", "Ga#12": "-0.04 0.01 0.06", "Ga#14": "-0.02 0.06 0.00", "N#16": "0.04 -0.15 -0.15"}, "changes_of_bonds_with_those_moves": {"Be#1–N#3": 0.55, "Be#1–N#4": -0.21, "Be#1–N#5": -0.2, "Be#1–Al#2": 1.36, "Be#1–Ga#8": 0.16, "Be#1–Ga#9": 0.17, "Be#1–Ga#10": -0.85, "Be#1–Ga#11": -0.32, "Be#1–Ga#12": -0.32, "Al#2–N#7": -0.12, "Al#2–N#5": 0.34, "Al#2–N#4": 0.45}}, {"r²SCAN_wavenumber_cm⁻¹": 468, "degeneracy": 1, "lies": "in the gap between the host's phonon bands, from 342 to 538 cm⁻¹", "shares_of_its_kinetic_energy": {"Be#1": 0.31, "N#3": 0.28, "N#4": 0.09, "N#5": 0.09, "Ga#8": 0.05, "Ga#9": 0.04, "Al#2": 0.03}, "moves_for_a_longest_of_1": {"Be#1": "-0.38 0.23 0.90", "Al#2": "0.15 -0.09 -0.03", "N#3": "-0.58 0.35 0.37", "N#4": "-0.31 0.01 0.30", "N#5": "-0.14 0.29 0.28", "N#6": "0.09 -0.06 -0.04", "N#7": "0.07 -0.04 0.00", "Ga#8": "0.01 -0.12 -0.07", "Ga#9": "0.11 0.05 -0.07", "Ga#11": "0.05 0.03 -0.05", "Ga#12": "0.00 -0.06 -0.05"}, "changes_of_bonds_with_those_moves": {"Be#1–N#3": 0.16, "Be#1–N#4": -0.13, "Be#1–N#5": -0.14, "Be#1–Al#2": 0.15, "Be#1–Ga#8": -0.75, "Be#1–Ga#9": -0.72, "Be#1–Ga#10": 0.34, "Be#1–Ga#11": 0.85, "Be#1–Ga#12": 0.86}, "direction_of_Be#1's_move": "26° from the c axis", "isotopes_in_r²SCAN": [{"change": "¹⁵N in place of ¹⁴N at N#3", "wavenumber_cm⁻¹": 463, "shift_cm⁻¹": -5.0}]}, {"r²SCAN_wavenumber_cm⁻¹": 450, "degeneracy": 1, "lies": "in the gap between the host's phonon bands, from 342 to 538 cm⁻¹", "shares_of_its_kinetic_energy": {"N#5": 0.31, "N#4": 0.3, "Be#1": 0.16, "Ga#9": 0.05, "Ga#8": 0.04, "N#3": 0.04}, "moves_for_a_longest_of_1": {"Be#1": "0.47 0.77 -0.02", "Al#2": "-0.08 -0.15 -0.01", "N#3": "0.20 0.30 -0.02", "N#4": "0.84 0.46 0.30", "N#5": "-0.04 0.95 -0.31", "N#7": "-0.03 -0.05 -0.01", "Ga#8": "-0.03 -0.15 -0.08", "Ga#9": "-0.11 -0.10 0.09", "Ga#11": "-0.06 -0.01 0.01", "Ga#12": "0.02 -0.06 -0.01"}, "changes_of_bonds_with_those_moves": {"Be#1–N#4": 0.23, "Be#1–N#5": -0.24, "Be#1–Ga#8": -0.84, "Be#1–Ga#9": 0.89, "Be#1–Ga#11": -0.63, "Be#1–Ga#12": 0.58, "Al#2–N#5": -0.28, "Al#2–N#4": 0.3}}, {"r²SCAN_wavenumber_cm⁻¹": 379, "degeneracy": 1, "lies": "in the gap between the host's phonon bands, from 342 to 538 cm⁻¹", "shares_of_its_kinetic_energy": {"Al#2": 0.36, "Ga#13": 0.08, "Ga#15": 0.07, "N#7": 0.07, "N#6": 0.06, "Ga#14": 0.03, "N#5": 0.03, "N#4": 0.03}, "moves_for_a_longest_of_1": {"Be#1": "0.03 -0.02 0.15", "Al#2": "0.41 -0.22 -0.88", "N#3": "0.06 -0.05 0.09", "N#4": "0.16 -0.09 -0.35", "N#5": "0.16 -0.10 -0.36", "N#6": "0.41 -0.25 -0.31", "N#7": "0.06 -0.03 -0.61", "Ga#8": "-0.03 0.05 0.01", "Ga#9": "-0.06 0.01 0.01", "Ga#10": "-0.06 0.01 0.03", "Ga#11": "0.01 -0.06 0.07", "Ga#12": "0.05 0.03 0.07", "Ga#13": "-0.09 0.07 0.27", "Ga#14": "-0.07 0.17 -0.03", "Ga#15": "-0.03 0.22 0.18"}, "changes_of_bonds_with_those_moves": {"Be#1–Ga#10": 0.15, "Al#2–N#6": -0.22, "Al#2–N#7": 0.3}, "direction_of_Al#2's_move": "28° from the c axis"}, {"r²SCAN_wavenumber_cm⁻¹": 359, "degeneracy": 1, "lies": "in the gap between the host's phonon bands, from 342 to 538 cm⁻¹", "shares_of_its_kinetic_energy": {"Al#2": 0.14, "Ga#14": 0.07, "Be#1": 0.05, "Ga#10": 0.04, "N#4": 0.04, "Ga#8": 0.04, "Ga#11": 0.03, "N#5": 0.03, "Ga#9": 0.02}, "moves_for_a_longest_of_1": {"Be#1": "0.63 -0.27 0.73", "Al#2": "0.34 -0.77 0.43", "N#3": "0.40 -0.20 -0.08", "N#4": "0.48 -0.35 0.32", "N#5": "0.27 -0.45 0.35", "N#6": "0.22 -0.16 -0.01", "N#7": "0.03 -0.07 0.20", "Ga#8": "-0.05 0.30 0.01", "Ga#9": "-0.15 -0.12 0.13", "Ga#10": "-0.19 0.18 -0.17", "Ga#11": "0.13 0.17 -0.20", "Ga#12": "-0.01 -0.18 -0.08", "Ga#13": "-0.01 -0.09 0.13", "Ga#14": "-0.13 0.39 0.00", "Ga#15": "-0.09 -0.17 0.07"}, "changes_of_bonds_with_those_moves": {"Be#1–N#3": 0.11, "Be#1–N#4": -0.23, "Be#1–N#5": 0.1, "Be#1–Al#2": -0.13, "Be#1–Ga#8": 0.18, "Be#1–Ga#9": 0.25, "Be#1–Ga#10": 1.29, "Be#1–Ga#11": 0.48, "Be#1–Ga#12": 0.49, "Al#2–N#6": -0.2, "Al#2–N#7": -0.19, "Al#2–N#4": 0.4}}, {"r²SCAN_wavenumber_cm⁻¹": 351, "degeneracy": 1, "lies": "in the gap between the host's phonon bands, from 342 to 538 cm⁻¹", "shares_of_its_kinetic_energy": {"Al#2": 0.36, "N#5": 0.04, "Ga#12": 0.04, "Ga#15": 0.03, "Ga#9": 0.02}, "moves_for_a_longest_of_1": {"Be#1": "0.15 -0.31 0.17", "Al#2": "0.70 0.71 0.11", "N#3": "0.15 -0.09 -0.02", "N#4": "0.19 0.23 0.01", "N#5": "0.42 0.05 0.17", "N#6": "0.14 0.01 -0.01", "N#7": "0.07 0.06 0.06", "Ga#8": "0.02 -0.04 0.08", "Ga#9": "-0.15 0.01 0.03", "Ga#10": "-0.07 0.07 -0.02", "Ga#11": "0.02 0.03 0.05", "Ga#12": "-0.03 -0.12 -0.16", "Ga#13": "-0.02 -0.04 0.02", "Ga#14": "0.07 -0.03 -0.01", "Ga#15": "-0.06 -0.09 -0.15"}, "changes_of_bonds_with_those_moves": {"Be#1–N#4": 0.26, "Be#1–N#5": -0.34, "Be#1–Ga#8": 0.2, "Be#1–Ga#10": 0.41, "Be#1–Ga#11": 0.12, "Al#2–N#5": 0.44, "Al#2–N#4": -0.33}, "direction_of_Al#2's_move": "84° from the c axis"}], "light_atoms_in_r²SCAN": [{"atom": "Be#1", "neighbours_Å": {"N#3": 1.669, "N#4": 1.673, "N#5": 1.678, "Al#2": 2.243, "Ga#8": 2.257, "Ga#9": 2.258, "Ga#10": 2.572, "Ga#11": 2.592, "Ga#12": 2.595}, "principal_axes": [{"axis": "-0.90 0.44 -0.03", "force_constant_eV/Å²": 18.8, "own_wavenumber_cm⁻¹": 754, "quartiles_cm⁻¹": [650, 860, 860]}, {"axis": "0.44 0.90 0.00", "force_constant_eV/Å²": 17.3, "own_wavenumber_cm⁻¹": 721, "quartiles_cm⁻¹": [600, 830, 830]}, {"axis": "-0.03 0.01 1.00", "force_constant_eV/Å²": 8.34, "own_wavenumber_cm⁻¹": 502, "quartiles_cm⁻¹": [470, 540, 540]}]}, {"atom": "Al#2", "neighbours_Å": {"N#6": 1.834, "N#7": 1.853, "N#5": 1.95, "N#4": 1.955, "Be#1": 2.243}, "principal_axes": [{"axis": "-0.85 0.48 0.21", "force_constant_eV/Å²": 28.7, "own_wavenumber_cm⁻¹": 538, "quartiles_cm⁻¹": [310, 470, 710]}, {"axis": "0.18 -0.10 0.98", "force_constant_eV/Å²": 24.0, "own_wavenumber_cm⁻¹": 492, "quartiles_cm⁻¹": [310, 380, 600]}, {"axis": "0.49 0.87 -0.01", "force_constant_eV/Å²": 13.6, "own_wavenumber_cm⁻¹": 370, "quartiles_cm⁻¹": [310, 350, 350]}]}], "bonds_by_method_Å": {"mean from Be#1 to N#3, N#4 and N#5": {"r²SCAN": 1.673, "HSE06": 1.673, "PBEsol": 1.684, "RPBE": 1.681}, "mean from Al#2 to N#6 and N#7": {"r²SCAN": 1.843, "HSE06": 1.846, "PBEsol": 1.853, "RPBE": 1.844}}, "host_crystal": {"primitive_cell_Å": ["3.1839 0.0000 0.0000", "-1.5920 2.7574 0.0000", "0.0000 0.0000 5.1846"], "supercell_matrices": {"72 sites": [[-2, 1, 1], [2, -1, 1], [3, 3, 1]]}}, "run_times": ["r²SCAN relaxation, force constants and local modes, in VASP, in the small cell (73 atoms): 13,776 s on 16 vCPUs (Intel Xeon).", "HSE06 relaxation and displacements, in VASP, in the small cell (73 atoms): 2,208 s on 32 vCPUs (AMD EPYC).", "PBEsol relaxation and displacements, in VASP, in the small cell (73 atoms): 592 s on 16 vCPUs (Intel Xeon).", "RPBE relaxation and displacements, in VASP, in the small cell (73 atoms): 521 s on 16 vCPUs (Intel Xeon).", "r²SCAN single point at another spin, in VASP, in the small cell (73 atoms): 228 s on 16 vCPUs (Intel Xeon)."]}